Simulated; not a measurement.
{"formula": "YMg4Ni", "space_group": "Pmma", "property": "orbital make-up of the electronic states", "method": {"name": "r²SCAN, with Löwdin's projections of the states", "program": "our DFT code", "known_error": "In our tests on 61 crystals, our DFT code and VASP agreed within 0.05 eV on a centre and 1 point on a share nine times in ten, but another choice of orbitals often changes a share by 10 to 60% of itself, and typically moves a centre by 0.1 eV, or by 0.3 for an early metal's d and 0.7 for a metal's p."}, "notes": ["Our DFT code projects the states on free atoms' orbitals, made orthogonal by Löwdin's method, and our own script averages over energy, so counts and shares are approximate.", "A shell's centre is the mean energy of the middle 80% of its filled states, over all its element's atoms, and its marks are the means around their 10% and 90% points. Its count includes its share of the bonds, so a formally empty shell has one too.", "Energies are from the Fermi level, and states are counted down to −12 eV, or −17 for Y 4d. A shell may have gaps between its marks, so its centre is a mean and needn't be a level. Weight in a distant band can pull a mark far out, and the centre too.", "Densities of states are of both spins, and are converged to about 5%, except beside narrow peaks and in dips. Those at the Fermi level are averaged over about 0.1 eV, so beside a steep edge they take in its tail.", "The d shell of Y is wide enough to take in part of the neighbours' states, so its weight in the filled states and at the Fermi level can be too high."], "caution": "Some of these results are doubtful; see the notes after them.", "structure": {"cell": {"a": 8.481, "b": 4.184, "c": 7.254}, "sites": [["Y", "2e", 0.25, 0, 0.4121], ["Mg", "2a", 0, 0, 0], ["Mg", "2f", 0.25, 0.5, 0.0482], ["Mg", "4j", 0.0656, 0.5, 0.6974], ["Ni", "2e", 0.25, 0, 0.7914]], "relaxed_in": "r²SCAN", "starting_structure": "a guess, made by putting other elements into a known structure and scaling its cell"}, "values": {"filled_shells": {"Y 4d": {"electrons_per_atom": 2.6, "centre_eV": -1.35, "lower_mark_eV": -3.2, "upper_mark_eV": -0.2}, "Ni 3d": {"electrons_per_atom": 9.1, "centre_eV": -1.65, "lower_mark_eV": -2.2, "upper_mark_eV": -1.0}}, "states_at_the_fermi_level_per_eV_per_atom": 0.5, "mean_states_per_eV_per_atom_in_ranges_from_the_fermi_level": {"−1.5 to 0 eV": 0.74, "−0.3 to 0 eV": 0.55, "0 to 0.3 eV": 0.52, "0 to 1.5 eV": 0.53}, "shares_at_the_fermi_level_percent": {"Y 4d": 38, "Ni 3d": 15, "the rest": 46}, "states_at_the_fermi_level_per_eV_per_atom_of_its_element": {"Y 4d": 1.15, "Ni 3d": 0.45}}, "ground_state": {"method": "r²SCAN", "program": "our DFT code", "energy_above_hull_meV_per_atom": 18, "magnetic_order": "none"}, "notes_on_the_results": {"notes": ["Within 1.5 eV of the Fermi level the density of states, per eV and atom and averaged over about 0.1 eV, is highest (1.53) at the lower end of that range. Within 1.5 eV of the Fermi level it is lowest (0.42) at +0.80 eV.", "The rest of the states lies in shells that aren't named, such as most elements' outer s, or in no orbital, as between the atoms. At the Fermi level it is so large that the named shells are a poor description. Most metals' empty p shells aren't projected on, so their neighbours' counts and shares take in part of that weight."]}, "run_times": {"this_property": ["Our DFT code, r²SCAN single point with density of states (12 atoms, 225 k-points, 1,152-point k-mesh for the density of states): 27 s on 16 vCPUs (AMD EPYC)."]}}